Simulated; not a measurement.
{"property": "ideal tensile strength", "host": "AlN", "host_structure": "wurtzite", "load": "tension along [0 0 0 1]", "guest": "Bi on 1 of 8 N sites", "cell": "Al8N7Bi", "series": ["The ideal strength of wurtzite AlN in tension along [0 0 0 1], with a guest on 1 of 8 N sites", "The ideal strength of wurtzite AlN in tension along [0 0 0 1], by its share of Bi on N sites"], "definition": "The crystal is stretched along [0 0 0 1], which is z, with its atoms and the other five stresses relaxed. The x axis is along [2 -1 -1 0]. The guests form an ordered, neutral superlattice, whether or not so much would dissolve. Its planes of guests can set the peak, so a random solution's strength may be quite different. The ideal strength is the first peak of the true stress against the engineering strain, along a path that keeps the cell's periodicity and the symmetry that the load leaves. It is an upper bound for a crystal with no defects, and real ones usually fail far below it.", "method": "r²SCAN, PBEsol and RPBE each relaxed the crystal and followed its own path, in VASP 6.6.1 (a patched build), in a cell of 16 atoms with 576 k-points and Gaussian smearing of 0.1 eV. All values are from plane waves to 600 eV and the PAW datasets Al, N_GW_new and Bi_d_GW. Stresses were corrected for the basis's Pulay stress. An optimiser of ours relaxed whatever the load's symmetry leaves free, until what was left should change the stress by about 1% or 0.02 GPa, though a point, even the peak, can be some 6% high where the crystal is about to give way. The highest point was then nudged, within that symmetry, and relaxed again more tightly. A fall of under 2% or 0.1 GPa isn't counted as a peak. The peak is the highest calculated point, so its strain can be off by half a step, and its stress can be about 2% low. HSE06 is a single point at r²SCAN's peak, on 18 k-points. Its stress is the slope of its energy along that path, with r²SCAN's change to the finer mesh added, so it only estimates its own peak. The runs had no spin, and at the highest stress a start from parallel moments found no lower state. With no load, the cell was also relaxed from a shake, which found nothing over 0.015 eV lower. It was then relaxed with each unlike bond of the guest pulled open by 1 Å, which found nothing over 0.01 eV lower. The pure host's path, on its own usual k-mesh, was tested near its highest stress, and further back if it was unstable there. The test took the phonons by finite displacements (Phonopy), at the 8 wavevectors of a supercell of 32 atoms with 81 k-points, and long waves in every direction from the elastic constants under that stress. It misses instabilities at other wavevectors, and any that has healed by that strain. Wavevectors are in the conventional cell's reciprocal vectors. Gaps are those on the k-mesh. There is no spin–orbit coupling, zero-point motion or temperature.", "known_errors": "Values of this sort haven't been checked against measurements. In a sample of cases, a finer k-mesh with less smearing moved most peaks by under 1%, but several metals' by up to 7%. Where a curve pauses, the mesh can also decide whether that pause counts as the first peak, and so change the value severalfold. Single points in a second code, our DFT code, on the same structures gave most peak stresses within 2%, and all over 1 GPa within 6%. Where PBEsol's peak was estimated in the same way as HSE06's, as a test, it missed that functional's own by 1% at the median, but by over 10% in a few cases. ", "peak_stress_GPa": {"r2SCAN": 21.0, "PBEsol": 20.3, "RPBE": 17.0, "HSE06": 20.8}, "agreement": "The methods span 4 GPa, or 20% of their mean size.", "strain_at_the_peak_percent": {"r2SCAN": 9.4, "PBEsol": 9.4, "RPBE": 8.8}, "how_the_path_ends": {"r2SCAN and PBEsol": "The stress passes through a smooth peak. Followed on to a strain of 17.5%, it didn't climb clearly higher.", "RPBE": "The stress falls steeply or the crystal gives way between the peak and a strain of 9.1%. Followed on to a strain of 16.6%, it didn't climb clearly higher."}, "earlier_instability": "Whether a distortion that the path forbids sets in earlier wasn't tested. In r²SCAN, in the pure host, no tested phonon or long wave is clearly unstable at a strain of 15.0%, where the stress is 100% of its highest.", "pure_host_peak_stress_on_the_same_k_points_GPa": {"r2SCAN": 42.7, "PBEsol": 41.1, "RPBE": 35.5}, "change_from_the_pure_host_percent": {"r2SCAN": -50.8, "PBEsol": -50.5, "RPBE": -52.1}, "agreement_on_the_change": "The methods agree on the sign. They span 1.6 percentage points, or 3% of their mean size.", "unstrained_crystal": {"space_group": "P3m1 (156)", "conventional_cell_to_which_the_indices_refer_as_a_mean_over_the_supercell": {"r2SCAN": {"a_ang": 3.275, "c_ang": 5.259, "gamma": 120.0}, "PBEsol": {"a_ang": 3.275, "c_ang": 5.275, "gamma": 120.0}, "RPBE": {"a_ang": 3.318, "c_ang": 5.336, "gamma": 120.0}}, "volume_that_the_guest_adds_good_to_about_1_r2SCAN_ang3": 29.2, "structure_r2SCAN": {"cell_ang": [[0.0, 0.0, 5.259], [6.55, 0.0, 0.0], [3.275, 5.672, 0.0]], "atoms_ang": ["Al 6.550 1.891 4.500", "Al 1.908 0.789 2.762", "N 1.749 0.881 4.622", "Al 4.920 4.731 5.334", "Al 6.550 4.093 2.762", "N 4.915 4.728 2.042", "N 6.550 3.911 4.622", "Al 3.275 1.882 5.334", "Al 4.642 0.789 2.762", "N 3.275 1.888 2.042", "N 4.801 0.881 4.622", "Al 8.180 4.731 5.334", "Al 3.275 3.782 2.703", "N 8.185 4.728 2.042", "N 3.275 3.782 4.702", "Bi 6.550 1.891 1.746"]}}, "path_r2SCAN": {"columns": ["strain_percent", "stress_GPa", "energy_meV_per_atom", "volume_change_percent", "strain_along_x_percent", "strain_along_y_percent", "the_Al–N_bond_that_stretches_most_ang", "gap_eV"], "rows": ["0.0 | 0.0 | 0.0 | 0.0 | 0.0 | 0.0 | 1.999 | 0.93", "1.0 | 3.22 | 1.2 | 0.6 | -0.2 | -0.2 | 2.017 | 0.86", "2.5 | 7.83 | 7.5 | 1.6 | -0.5 | -0.5 | 2.046 | 0.74", "5.0 | 14.6 | 28.8 | 3.2 | -0.9 | -0.9 | 2.117 | 0.54", "7.5 | 19.6 | 61.0 | 4.8 | -1.2 | -1.2 | 2.223 | 0.33", "8.8 | 20.7 | 79.8 | 5.7 | -1.4 | -1.4 | 2.321 | 0.23", "9.4 | 21.0 | 89.6 | 6.1 | -1.5 | -1.5 | 2.399 | 0.19", "10.0 | 20.8 | 99.2 | 6.6 | -1.6 | -1.6 | 2.441 | 0.16"]}, "path_PBEsol_strain_percent_and_stress_GPa": "0.0 0.0; 1.0 2.98; 2.5 7.25; 5.0 13.6; 7.5 18.5; 8.8 19.8; 9.4 20.3; 10.0 19.9", "path_RPBE_strain_percent_and_stress_GPa": "0.0 0.0; 1.0 2.81; 2.5 6.81; 5.0 12.6; 6.2 14.8; 7.5 16.5; 8.8 17.0", "at_the_highest_stress_r2SCAN": {"space_group": "P3m1 (156)", "stresses_xx_yy_zz_yz_xz_xy_GPa_tension_positive": [-0.02, -0.02, 21.0, 0.0, 0.0, 0.0], "bonds_in_the_cell_with_their_lengths_unstrained_and_here_ang": ["1 Al–N: 2.00 to 2.40", "3 Al–N: 1.97 to 2.21", "3 Al–N: 1.87 to 1.95", "1 Al–Bi: 2.50 to 2.59", "6 Al–N: 1.96 to 1.99", "3 Al–Bi: 2.43 to 2.46", "6 Al–N: 1.90 to 1.90", "3 Al–N: 2.02 to 1.97", "3 Al–N: 2.01 to 1.96", "3 Al–N: 2.00 to 1.95"], "structure": {"cell_ang": [[0.0, 0.0, 5.752], [6.451, 0.0, 0.0], [3.226, 5.587, 0.0]], "atoms_ang": ["Al 6.451 1.862 5.001", "Al 1.848 0.796 3.058", "N 1.706 0.877 5.001", "Al 4.840 4.657 5.816", "Al 6.451 3.996 3.058", "N 4.850 4.662 2.272", "N 6.451 3.833 5.001", "Al 3.226 1.861 5.816", "Al 4.604 0.796 3.058", "N 3.226 1.849 2.272", "N 4.745 0.877 5.001", "Al 8.063 4.657 5.816", "Al 3.226 3.725 2.844", "N 8.053 4.662 2.272", "N 3.226 3.725 5.243", "Bi 6.451 1.862 1.838"]}}, "gaps_there_on_HSE06's_mesh_eV": {"HSE06": 0.6, "r2SCAN": 0.2}, "run_times": ["r²SCAN relaxation of the crystal, in VASP, 2 runs (4 atoms): 35 to 196 s each on 16 vCPUs (AMD EPYC).", "r²SCAN relaxations of the crystal with its guest, in VASP (16 atoms): 953 s on 32 vCPUs (Intel Xeon).", "r²SCAN relaxation of the crystal, in VASP, 2 runs (16 atoms): 834 to 1,867 s each on 32 vCPUs (Intel Xeon).", "r²SCAN relaxations along the path, in VASP, 5 runs (16 atoms): 523 to 2,306 s each on 32 vCPUs (AMD EPYC, Intel Xeon).", "r²SCAN relaxations along the path, in VASP, 3 runs (4 atoms): 107 to 1,314 s each on 16 vCPUs (AMD EPYC, Intel Xeon).", "r²SCAN phonons and stiffness of the unstrained crystal, in VASP (32 atoms): 849 s on 32 vCPUs (AMD EPYC).", "r²SCAN phonons and stiffness of the strained crystal, in VASP (32 atoms): 765 s on 32 vCPUs (AMD EPYC).", "r²SCAN single point at the peak, and a trial of moments, in VASP (16 atoms): 252 s on 32 vCPUs (AMD EPYC).", "HSE06 single point at the peak, in VASP (16 atoms): 504 s on 32 vCPUs (AMD EPYC).", "r²SCAN single point at the peak, in VASP (16 atoms): 39 s on 32 vCPUs (AMD EPYC).", "PBEsol relaxation of the crystal, in VASP (16 atoms): 252 s on 32 vCPUs (AMD EPYC).", "PBEsol relaxations along the path, in VASP, 5 runs (16 atoms): 266 to 1,206 s each on 32 vCPUs (AMD EPYC, Intel Xeon).", "PBEsol relaxation of the crystal, in VASP (4 atoms): 33 s on 16 vCPUs (AMD EPYC).", "PBEsol relaxations along the path, in VASP (4 atoms): 190 s on 16 vCPUs (AMD EPYC).", "RPBE relaxation of the crystal, in VASP (16 atoms): 256 s on 32 vCPUs (AMD EPYC).", "RPBE relaxations along the path, in VASP, 6 runs (16 atoms): 238 to 1,420 s each on 32 vCPUs (AMD EPYC).", "RPBE relaxation of the crystal, in VASP (4 atoms): 41 s on 16 vCPUs (Intel Xeon).", "RPBE relaxations along the path, in VASP (4 atoms): 181 s on 16 vCPUs (AMD EPYC)."]}